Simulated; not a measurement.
{"series": "Metals in amorphous AlN", "what_changes": "the metal", "about": "These values are gathered from the members' own records, and the series may have further members that aren't given here. A pair of members is compared in the methods that have both. The methods disagree on it if two put it in opposite orders, each by more than any stated margin, and it's otherwise too close to tell if one is within that margin. Signs are counted likewise. A percentage is null where the mean size is within the margin. Agreement between methods doesn't show that they're right.", "quantities": [{"quantity": "the energy of solution from its own crystal, at the stablest charge with the Fermi level at mid-gap, in eV", "methods_and_checks": ["Plane-wave PAW DFT, at Γ, as means over one to four periodic amorphous cells. The cells were quenched by a learned potential, or built by bond switching with an assumed chemistry and annealed by one, and then relaxed by DFT. r²SCAN found the structures. The other methods are single points at its lowest sites and its one or two highest tops, and may themselves prefer others. DD-PBE0 is PBE0 with 1/ε∞ of exact exchange. The guest is one added atom, and a charge is the whole cell's. No energy of solution was checked against a measurement. Mid-gap is at another absolute energy in each film. A missed site leaves an energy too high, most often for a metal that reacts with the film."], "members": [{"member": "Li", "note": "Its charge is +1. r²SCAN's cells give -0.65, -0.78 and -0.75.", "r²SCAN": -0.73, "r²SCAN+rVV10": -0.8, "PBEsol": -0.89}, {"member": "Be", "note": "Its charge is +2. r²SCAN's cells give -0.39, -0.74 and -0.38. Some have doubts on their site or state.", "r²SCAN": -0.51, "r²SCAN+rVV10": -0.6, "PBEsol": -0.77}, {"member": "Na", "note": "Its charge is +1. r²SCAN's cells give 0.52, -0.09 and 0.10. Some have doubts on their site or state.", "r²SCAN+rVV10": 0.02, "PBEsol": -0.03}, {"member": "Mg", "note": "Its charge is +2. r²SCAN's cells give -0.03, -0.24 and 0.63. Some have doubts on their site or state.", "r²SCAN": 0.12, "r²SCAN+rVV10": -0.03, "PBEsol": -0.21}, {"member": "Al", "note": "Its charge is +1 in r²SCAN and r²SCAN+rVV10; +3 in PBEsol. r²SCAN's cells give 0.51, -0.46 and 0.31. Some have doubts on their site or state.", "r²SCAN": 0.12, "r²SCAN+rVV10": -0.01, "PBEsol": -0.2}, {"member": "K", "note": "Its charge is +1. r²SCAN's cells give 1.81, 0.31 and 1.22. Some have doubts on their site or state.", "r²SCAN+rVV10": 0.86, "PBEsol": 0.77}, {"member": "Ca", "note": "Its charge is +2. r²SCAN's cells give 0.16, -0.77 and 0.15.", "r²SCAN+rVV10": -0.4, "PBEsol": -0.65}, {"member": "Sc", "r²SCAN": -0.75, "PBEsol": -0.99}, {"member": "Ti", "note": "Its charge is +1 in r²SCAN and r²SCAN+rVV10; +2 in PBEsol. r²SCAN's cells give 0.30, 0.29 and 0.19. Some have doubts on their site or state.", "r²SCAN": 0.26, "r²SCAN+rVV10": 0.12, "PBEsol": 0.06}, {"member": "V", "note": "Its charge is +1. r²SCAN's cells give 1.61, 1.20 and 1.04. The cells are too small for a higher charge, which may be stabler.", "r²SCAN": 1.28, "r²SCAN+rVV10": 1.19, "PBEsol": 1.5}, {"member": "Cr", "note": "Its charge is +1. r²SCAN's cells give 2.19, 1.59 and 1.41. Some have doubts on their site or state.", "r²SCAN": 1.73, "r²SCAN+rVV10": 1.64, "PBEsol": 2.13}, {"member": "Mn", "note": "Its charge is +1. r²SCAN's cells give 1.50, 0.89 and 0.93.", "r²SCAN+rVV10": 1.0, "PBEsol": 1.52}, {"member": "Fe", "r²SCAN": 1.6, "r²SCAN+rVV10": 1.52, "PBEsol": 1.64}, {"member": "Co", "note": "Its charge is +1 in r²SCAN and r²SCAN+rVV10; 0 in PBEsol. r²SCAN's cells give 1.69, 1.39 and 1.48.", "r²SCAN": 1.52, "r²SCAN+rVV10": 1.46, "PBEsol": 1.65}, {"member": "Ni", "note": "Its charge is 0. r²SCAN's cells give 1.10, 1.13 and 0.96.", "r²SCAN": 1.06, "r²SCAN+rVV10": 1.01, "PBEsol": 0.76}, {"member": "Cu", "note": "Its charge is +1. r²SCAN's cells give 1.21, 1.02 and 1.05.", "r²SCAN": 1.09, "r²SCAN+rVV10": 1.01, "PBEsol": 0.78}, {"member": "Zn", "note": "Its charge is 0. r²SCAN's cells give 1.41, 1.36 and 1.49. No lower charge than the stablest was tried.", "r²SCAN": 1.42, "r²SCAN+rVV10": 1.32}, {"member": "Ga", "r²SCAN": 1.21, "r²SCAN+rVV10": 1.07, "PBEsol": 0.86}, {"member": "Ge", "note": "No lower charge than the stablest was tried.", "r²SCAN": 2.24}, {"member": "Rb", "note": "Its charge is +1. r²SCAN's cells give 2.43, 1.05 and 1.92. Some have doubts on their site or state.", "r²SCAN": 1.8, "r²SCAN+rVV10": 1.48, "PBEsol": 1.33}, {"member": "Sr", "note": "Its charge is +2. r²SCAN's cells give 0.35, -0.30 and 0.64. Some have doubts on their site or state.", "r²SCAN": 0.23, "r²SCAN+rVV10": -0.1, "PBEsol": -0.43}, {"member": "Y", "note": "Its charge is +1. r²SCAN's cells give -0.35, -0.90 and 0.01.", "r²SCAN": -0.41, "r²SCAN+rVV10": -0.66, "PBEsol": -0.88}, {"member": "Zr", "note": "Its charge is +2. r²SCAN's cells give 0.73, -0.18 and 1.09. Some have doubts on their site or state.", "r²SCAN": 0.54, "r²SCAN+rVV10": 0.35, "PBEsol": 0.12}, {"member": "Nb", "note": "The cells are too small for a higher charge, which may be stabler.", "r²SCAN": 2.31, "r²SCAN+rVV10": 2.17, "PBEsol": 1.98}, {"member": "Mo", "note": "Its charge is +1. r²SCAN's cells give 2.82, 3.34 and 3.28.", "r²SCAN": 3.15, "r²SCAN+rVV10": 3.03, "PBEsol": 3.01}, {"member": "Ru", "note": "Its charge is 0. r²SCAN's cells give 2.40, 2.86 and 2.41.", "r²SCAN": 2.56, "r²SCAN+rVV10": 2.53, "PBEsol": 2.55}, {"member": "Rh", "note": "Its charge is −1. r²SCAN's cells give 0.97, 1.83 and 1.39. No lower charge than the stablest was tried.", "r²SCAN": 1.4, "r²SCAN+rVV10": 1.39, "PBEsol": 1.46}, {"member": "Pd", "note": "Its charge is 0. r²SCAN's cells give 1.70, 1.46 and 0.80. Some have doubts on their site or state.", "r²SCAN": 1.32, "PBEsol": 1.04}, {"member": "Ag", "note": "Its charge is +1. r²SCAN's cells give 2.23, 2.09 and 1.73. Some have doubts on their site or state.", "r²SCAN+rVV10": 1.86, "PBEsol": 1.56}, {"member": "Cd", "note": "Its charge is 0. r²SCAN's cells give 2.15, 2.21 and 2.75. No lower charge than the stablest was tried. Some have doubts on their site or state.", "r²SCAN": 2.37, "r²SCAN+rVV10": 2.19, "PBEsol": 1.88}, {"member": "Sn", "note": "Its charge is +1. r²SCAN's cells give 2.14, 2.23 and 3.48. Some have doubts on their site or state.", "r²SCAN": 2.61, "r²SCAN+rVV10": 2.4, "PBEsol": 2.15}, {"member": "Sb", "note": "Its charge is +1. r²SCAN's cells give 2.19, 2.19 and 3.34. Some have doubts on their site or state.", "r²SCAN": 2.57, "r²SCAN+rVV10": 2.34, "PBEsol": 1.95}, {"member": "Cs", "note": "Its charge is +1. r²SCAN's cells give 3.11, 2.11 and 2.75. Some have doubts on their site or state.", "r²SCAN": 2.66, "r²SCAN+rVV10": 2.23}, {"member": "Ba", "note": "Some have doubts on their site or state.", "r²SCAN": 0.98, "r²SCAN+rVV10": 0.63, "PBEsol": 0.44}, {"member": "La", "note": "Its charge is +1. r²SCAN's cells give -1.10, 0.13 and 0.35. Some have doubts on their site or state.", "r²SCAN": -0.21, "r²SCAN+rVV10": -0.48, "PBEsol": -0.61}, {"member": "Hf", "note": "Its charge is +2. r²SCAN's cells give 0.59, -1.10 and 0.91. Some have doubts on their site or state.", "r²SCAN": 0.13, "r²SCAN+rVV10": -0.05, "PBEsol": -0.24}, {"member": "Ta", "note": "The cells are too small for a higher charge, which may be stabler.", "r²SCAN": 2.11, "r²SCAN+rVV10": 1.96, "PBEsol": 1.6}, {"member": "Re", "note": "Its charge is +1. r²SCAN's cells give 4.03, 4.02 and 3.84.", "r²SCAN": 3.96, "r²SCAN+rVV10": 3.92, "PBEsol": 3.69}, {"member": "Os", "note": "Its charge is 0. r²SCAN's cells give 3.23, 3.59 and 3.41.", "r²SCAN": 3.41, "r²SCAN+rVV10": 3.41, "PBEsol": 3.47}, {"member": "Ir", "note": "Its charge is −1. r²SCAN's cells give 1.53, 2.30 and 2.02. No lower charge than the stablest was tried.", "r²SCAN": 1.95, "r²SCAN+rVV10": 1.98, "PBEsol": 2.06}, {"member": "Pt", "note": "Its charge is 0. r²SCAN's cells give 1.40, 0.87 and 0.82.", "r²SCAN": 1.03, "r²SCAN+rVV10": 1.0, "PBEsol": 0.94}, {"member": "Au", "note": "Its charge is +1. r²SCAN's cells give 2.42, 2.03 and 1.57.", "r²SCAN+rVV10": 1.91, "PBEsol": 1.6}, {"member": "Tl", "note": "Its charge is +1. r²SCAN's cells give 2.46, 2.08 and 3.13. Some have doubts on their site or state.", "r²SCAN": 2.56, "r²SCAN+rVV10": 2.31, "PBEsol": 1.97}, {"member": "Pb", "note": "Its charge is +1. r²SCAN's cells give 2.93, 2.75 and 4.03. Some have doubts on their site or state.", "r²SCAN": 3.24, "r²SCAN+rVV10": 2.99, "PBEsol": 2.74}, {"member": "Bi", "note": "Its charge is +1. r²SCAN's cells give 3.00, 2.88 and 3.86. Some have doubts on their site or state.", "r²SCAN": 3.25, "r²SCAN+rVV10": 2.97, "PBEsol": 2.56}]}, {"quantity": "the energy of solution from the free atom, at the stablest charge with the Fermi level at mid-gap, in eV", "methods_and_checks": ["Plane-wave PAW DFT, at Γ, as means over one to four periodic amorphous cells. The cells were quenched by a learned potential, or built by bond switching with an assumed chemistry and annealed by one, and then relaxed by DFT. r²SCAN found the structures. The other methods are single points at its lowest sites and its one or two highest tops, and may themselves prefer others. DD-PBE0 is PBE0 with 1/ε∞ of exact exchange. The guest is one added atom, and a charge is the whole cell's. No energy of solution was checked against a measurement. Mid-gap is at another absolute energy in each film. A missed site leaves an energy too high, most often for a metal that reacts with the film."], "members": [{"member": "Li", "note": "Its charge is +1. r²SCAN's cells give -2.22, -2.36 and -2.32.", "r²SCAN": -2.3, "r²SCAN+rVV10": -2.42, "PBEsol": -2.57, "HSE06": -2.52, "DD-PBE0": -2.51}, {"member": "Be", "note": "Its charge is +2. r²SCAN's cells give -4.19, -4.54 and -4.18. Some have doubts on their site or state.", "r²SCAN": -4.3, "r²SCAN+rVV10": -4.48, "PBEsol": -4.75, "HSE06": -4.74, "DD-PBE0": -4.72}, {"member": "Na", "note": "Its charge is +1. r²SCAN's cells give -0.56, -1.17 and -0.98. Some have doubts on their site or state.", "PBEsol": -1.18, "HSE06": -0.97, "DD-PBE0": -0.97}, {"member": "Mg", "note": "Its charge is +2. r²SCAN's cells give -1.74, -1.95 and -1.08. Some have doubts on their site or state.", "r²SCAN": -1.59, "r²SCAN+rVV10": -1.84, "PBEsol": -1.92, "HSE06": -1.85, "DD-PBE0": -1.83}, {"member": "Al", "note": "Its charge is +1 in r²SCAN and r²SCAN+rVV10; +3 in PBEsol, HSE06 and DD-PBE0. r²SCAN's cells give -3.08, -4.05 and -3.28. Some have doubts on their site or state.", "r²SCAN": -3.47, "r²SCAN+rVV10": -3.74, "PBEsol": -4.01, "HSE06": -3.96, "DD-PBE0": -3.93}, {"member": "K", "note": "Its charge is +1. r²SCAN's cells give 0.96, -0.54 and 0.37. Some have doubts on their site or state.", "r²SCAN": 0.26, "r²SCAN+rVV10": -0.06, "HSE06": 0.2, "DD-PBE0": 0.2}, {"member": "Ca", "r²SCAN": -2.26, "r²SCAN+rVV10": -2.64, "PBEsol": -2.76, "HSE06": -2.28, "DD-PBE0": -2.29}, {"member": "Sc", "note": "Its charge is +1 in r²SCAN, r²SCAN+rVV10 and PBEsol; +3 in HSE06 and DD-PBE0. r²SCAN's cells give -4.66, -5.24 and -4.37.", "r²SCAN": -4.76, "r²SCAN+rVV10": -5.1, "PBEsol": -5.53, "HSE06": -4.93, "DD-PBE0": -4.93}, {"member": "Ti", "note": "Its charge is +1 in r²SCAN, r²SCAN+rVV10, HSE06 and DD-PBE0; +2 in PBEsol. r²SCAN's cells give -4.35, -4.35 and -4.45. Some have doubts on their site or state.", "r²SCAN": -4.38, "r²SCAN+rVV10": -4.76, "PBEsol": -5.77, "HSE06": -4.43, "DD-PBE0": -4.48}, {"member": "V", "note": "Its charge is +1 in r²SCAN, r²SCAN+rVV10 and PBEsol; +2 in HSE06 and DD-PBE0. r²SCAN's cells give -3.04, -3.45 and -3.61. The cells are too small for a higher charge, which may be stabler. Some have doubts on their site or state.", "r²SCAN": -3.36, "r²SCAN+rVV10": -3.72, "PBEsol": -4.48, "HSE06": -3.37, "DD-PBE0": -3.4}, {"member": "Cr", "note": "Some have doubts on their site or state.", "r²SCAN+rVV10": -2.11, "PBEsol": -2.62, "HSE06": -1.78, "DD-PBE0": -1.8}, {"member": "Mn", "note": "Its charge is +1 in r²SCAN, r²SCAN+rVV10 and PBEsol; +2 in HSE06 and DD-PBE0. r²SCAN's cells give -1.72, -2.33 and -2.30.", "r²SCAN": -2.12, "r²SCAN+rVV10": -2.45, "PBEsol": -3.04, "HSE06": -1.78, "DD-PBE0": -1.8}, {"member": "Fe", "note": "Its charge is +1. r²SCAN's cells give -2.68, -3.20 and -3.20.", "r²SCAN": -3.03, "r²SCAN+rVV10": -3.36, "PBEsol": -4.02, "HSE06": -2.51, "DD-PBE0": -2.58}, {"member": "Co", "note": "Its charge is +1 in r²SCAN, r²SCAN+rVV10, HSE06 and DD-PBE0; 0 in PBEsol. r²SCAN's cells give -2.94, -3.24 and -3.15.", "r²SCAN": -3.11, "r²SCAN+rVV10": -3.43, "PBEsol": -4.17, "HSE06": -2.57}, {"member": "Ni", "note": "Its charge is 0 in r²SCAN, r²SCAN+rVV10 and PBEsol; +1 in HSE06 and DD-PBE0. r²SCAN's cells give -3.49, -3.46 and -3.63.", "r²SCAN": -3.53, "r²SCAN+rVV10": -3.83, "PBEsol": -4.7, "HSE06": -2.86, "DD-PBE0": -2.9}, {"member": "Cu", "note": "Its charge is +1. r²SCAN's cells give -2.69, -2.88 and -2.85.", "r²SCAN": -2.8, "r²SCAN+rVV10": -3.13, "PBEsol": -3.29, "HSE06": -2.38, "DD-PBE0": -2.41}, {"member": "Zn", "note": "Its charge is 0 in r²SCAN, r²SCAN+rVV10 and PBEsol; +2 in HSE06 and DD-PBE0. r²SCAN's cells give -0.07, -0.11 and 0.02. No lower charge than the stablest was tried.", "r²SCAN": -0.05, "r²SCAN+rVV10": -0.36, "PBEsol": -0.36, "HSE06": -0.07, "DD-PBE0": -0.04}, {"member": "Ga", "note": "Its charge is +1. r²SCAN's cells give -1.84, -1.61 and -1.43.", "r²SCAN+rVV10": -1.96, "PBEsol": -2.2, "HSE06": -1.75, "DD-PBE0": -1.72}, {"member": "Ge", "note": "No lower charge than the stablest was tried.", "r²SCAN+rVV10": -1.99, "PBEsol": -2.39, "HSE06": -1.91, "DD-PBE0": -1.88}, {"member": "Rb", "note": "Its charge is +1. r²SCAN's cells give 1.69, 0.30 and 1.17. Some have doubts on their site or state.", "r²SCAN": 1.06, "r²SCAN+rVV10": 0.66, "PBEsol": 0.5, "HSE06": 0.93, "DD-PBE0": 0.93}, {"member": "Sr", "note": "Its charge is +2. r²SCAN's cells give -1.48, -2.13 and -1.19. Some have doubts on their site or state.", "r²SCAN": -1.6, "r²SCAN+rVV10": -2.08, "PBEsol": -2.24, "DD-PBE0": -1.72}, {"member": "Y", "note": "Its charge is +1. r²SCAN's cells give -4.46, -5.01 and -4.10.", "r²SCAN": -4.52, "r²SCAN+rVV10": -5.0, "PBEsol": -5.49, "HSE06": -4.7, "DD-PBE0": -4.7}, {"member": "Zr", "note": "Its charge is +2. r²SCAN's cells give -4.94, -5.85 and -4.58. Some have doubts on their site or state.", "r²SCAN": -5.12, "r²SCAN+rVV10": -5.6, "PBEsol": -6.67, "HSE06": -5.75, "DD-PBE0": -5.76}, {"member": "Nb", "note": "Its charge is +2. r²SCAN's cells give -4.41, -4.28 and -3.64. The cells are too small for a higher charge, which may be stabler.", "r²SCAN": -4.11, "r²SCAN+rVV10": -4.59, "PBEsol": -5.72, "HSE06": -4.56, "DD-PBE0": -4.57}, {"member": "Mo", "note": "Its charge is +1. r²SCAN's cells give -2.79, -2.28 and -2.33.", "r²SCAN": -2.47, "r²SCAN+rVV10": -2.96, "PBEsol": -4.11, "HSE06": -2.57, "DD-PBE0": -2.61}, {"member": "Ru", "note": "Its charge is 0. r²SCAN's cells give -3.87, -3.41 and -3.86.", "r²SCAN": -3.72, "r²SCAN+rVV10": -4.14, "PBEsol": -5.21, "HSE06": -3.19, "DD-PBE0": -3.23}, {"member": "Rh", "note": "Its charge is −1. r²SCAN's cells give -4.44, -3.57 and -4.02. No lower charge than the stablest was tried.", "r²SCAN": -4.01, "r²SCAN+rVV10": -4.4, "PBEsol": -5.21, "HSE06": -3.2, "DD-PBE0": -3.23}, {"member": "Pd", "note": "Its charge is 0. r²SCAN's cells give -2.40, -2.64 and -3.30. Some have doubts on their site or state.", "r²SCAN": -2.78, "r²SCAN+rVV10": -3.21, "PBEsol": -3.4, "HSE06": -1.99, "DD-PBE0": -2.03}, {"member": "Ag", "note": "Its charge is +1. r²SCAN's cells give -0.64, -0.79 and -1.14. Some have doubts on their site or state.", "r²SCAN": -0.86, "r²SCAN+rVV10": -1.32, "PBEsol": -1.52, "HSE06": -0.61, "DD-PBE0": -0.64}, {"member": "Cd", "note": "Its charge is 0 in r²SCAN, r²SCAN+rVV10 and PBEsol; +2 in HSE06 and DD-PBE0. r²SCAN's cells give 1.08, 1.14 and 1.68. No lower charge than the stablest was tried. Some have doubts on their site or state.", "r²SCAN": 1.3, "r²SCAN+rVV10": 0.86, "PBEsol": 0.68, "HSE06": 1.53, "DD-PBE0": 1.54}, {"member": "Sn", "note": "Its charge is +1. r²SCAN's cells give -0.99, -0.90 and 0.35. Some have doubts on their site or state.", "r²SCAN+rVV10": -0.99, "PBEsol": -1.42, "HSE06": -0.68, "DD-PBE0": -0.67}, {"member": "Sb", "note": "Its charge is +1. r²SCAN's cells give -0.35, -0.35 and 0.80. Some have doubts on their site or state.", "r²SCAN": 0.03, "r²SCAN+rVV10": -0.46, "PBEsol": -1.15, "HSE06": -0.31, "DD-PBE0": -0.31}, {"member": "Cs", "note": "Its charge is +1. r²SCAN's cells give 2.44, 1.43 and 2.08. Some have doubts on their site or state.", "r²SCAN": 1.98, "r²SCAN+rVV10": 1.46, "PBEsol": 1.16, "HSE06": 1.79, "DD-PBE0": 1.79}, {"member": "Ba", "note": "Its charge is +2. r²SCAN's cells give -0.90, -1.82 and -0.37. Some have doubts on their site or state.", "r²SCAN": -1.03, "r²SCAN+rVV10": -1.57, "PBEsol": -1.68, "DD-PBE0": -1.22}, {"member": "La", "note": "Its charge is +1. r²SCAN's cells give -5.03, -3.80 and -3.58. Some have doubts on their site or state.", "r²SCAN": -4.14, "r²SCAN+rVV10": -4.7, "PBEsol": -5.35, "HSE06": -4.42, "DD-PBE0": -4.42}, {"member": "Hf", "note": "Its charge is +2. r²SCAN's cells give -5.77, -7.46 and -5.45. Some have doubts on their site or state.", "r²SCAN": -6.23, "r²SCAN+rVV10": -6.73, "PBEsol": -7.3, "HSE06": -6.54, "DD-PBE0": -6.54}, {"member": "Ta", "note": "Its charge is +3. r²SCAN's cells give -6.21, -5.84 and -5.38. The cells are too small for a higher charge, which may be stabler.", "r²SCAN": -5.81, "r²SCAN+rVV10": -6.35, "PBEsol": -7.33, "HSE06": -6.29, "DD-PBE0": -6.3}, {"member": "Re", "note": "Its charge is +1. r²SCAN's cells give -3.47, -3.48 and -3.67.", "r²SCAN": -3.54, "r²SCAN+rVV10": -4.04, "PBEsol": -5.1, "HSE06": -3.31, "DD-PBE0": -3.34}, {"member": "Os", "note": "Its charge is 0. r²SCAN's cells give -4.85, -4.49 and -4.68.", "r²SCAN": -4.67, "r²SCAN+rVV10": -5.15, "PBEsol": -6.0, "HSE06": -4.27, "DD-PBE0": -4.27}, {"member": "Ir", "note": "Its charge is −1 in r²SCAN, r²SCAN+rVV10 and PBEsol; 0 in HSE06 and DD-PBE0. r²SCAN's cells give -5.57, -4.81 and -5.08. No lower charge than the stablest was tried.", "r²SCAN": -5.15, "r²SCAN+rVV10": -5.6, "PBEsol": -6.32, "HSE06": -4.58, "DD-PBE0": -4.59}, {"member": "Pt", "note": "Its charge is 0. r²SCAN's cells give -4.27, -4.80 and -4.85.", "r²SCAN": -4.64, "r²SCAN+rVV10": -5.11, "PBEsol": -5.48, "HSE06": -4.05, "DD-PBE0": -4.05}, {"member": "Au", "note": "Its charge is +1. r²SCAN's cells give -1.01, -1.40 and -1.85.", "r²SCAN": -1.42, "r²SCAN+rVV10": -1.91, "PBEsol": -2.13, "HSE06": -1.14, "DD-PBE0": -1.14}, {"member": "Tl", "note": "Its charge is +1. r²SCAN's cells give 0.38, -0.01 and 1.05. Some have doubts on their site or state.", "r²SCAN": 0.47, "r²SCAN+rVV10": -0.05, "PBEsol": -0.41, "HSE06": 0.45, "DD-PBE0": 0.45}, {"member": "Pb", "note": "Its charge is +1. r²SCAN's cells give 0.11, -0.07 and 1.22. Some have doubts on their site or state.", "r²SCAN": 0.42, "r²SCAN+rVV10": -0.11, "PBEsol": -0.61, "HSE06": 0.29, "DD-PBE0": 0.3}, {"member": "Bi", "note": "Its charge is +1. r²SCAN's cells give 0.72, 0.60 and 1.58. Some have doubts on their site or state.", "r²SCAN": 0.97, "r²SCAN+rVV10": 0.43, "PBEsol": -0.34, "HSE06": 0.6, "DD-PBE0": 0.6}]}]}